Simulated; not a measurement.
{"property": "segregation of a dopant, solute or vacancy to a planar fault", "host": "Hf", "host_structure": "hcp", "fault": "I2 stacking fault on (0 0 0 1)", "guest": "interstitial N", "series": ["Interstitials at the I2 stacking fault on (0 0 0 1) in hcp Hf"], "definition": "A segregation energy is that of the cell with the guest at a site, less that with it at the reference, 12.7 Å from the fault's middle. A negative one means that the fault binds the guest.", "method": "r²SCAN, with plane waves and PAW, in a fixed periodic cell of 120 sites, in which the faults lie 25 Å apart and the guest 11.1 Å from its images. The learned potential PET-MAD, which knows no charge, relaxed 11 starts, in the empty spheres near the fault and far from it. r²SCAN relaxed every atom from 4 starts, among them the potential's lowest forms, keeping each start's symmetry. The plane waves faded out smoothly about a cutoff of 510 eV, with Gaussian smearing of 0.2 eV, and energies are taken to zero width. It was relaxed on 3×3×1 k-points, and its energy is on 6×6×2. The DFT code's search for lower electronic states ran on each final structure, on the coarser mesh, and included magnetic ones. PBEsol and RPBE repeated the main sites as single points on r²SCAN's structures, at 480 and 480 eV. The structures were scaled by 0.989 for PBEsol and 1.012 for RPBE, which brings the pure host to that functional's own volume. There is no spin–orbit coupling, and no vibration or temperature. Neighbours are listed out to 3.81 Å, or to 1.22 times the nearest one's distance if that is more.", "known_errors": "These segregation energies haven't been checked against measurements. Wider or longer cells, or denser k-meshes, moved the energies of ten substitutional solutes in nonmagnetic elemental metals by 0.005 eV (5%) on average, and at most by 0.02. Larger cells weren't tried in compounds. A search with three times the starts and no symmetry changed one of 13 cases drawn at random, none of them an interstitial, by over 0.01 eV. That was Ni in TiN, by 0.06, which can leave its site in several directions. A metal's expansion is an estimate, corrected by the finer mesh's stress and a guessed stiffness, and can differ by 0.05 Å from its relaxed structure's.", "segregation_energy_on_the_lowest_site_found_in_the_fault's_own_layers_eV": {"r2SCAN": -0.005, "PBEsol": -0.036, "RPBE": -0.006}, "agreement": "A method is within 0.01 of zero, so the sign is unsure. They span 0.031, or 198% of their mean size.", "sites": [{"height_ang": 0.0, "segregation_energy_eV": {"r2SCAN": 0.094}, "r2SCAN": {"neighbours_ang": "6 Hf at 2.242", "segregation_on_the_coarser_mesh_eV": 0.109}}, {"height_ang": -2.57, "segregation_energy_eV": {"r2SCAN": -0.005, "PBEsol": -0.036, "RPBE": -0.006}, "r2SCAN": {"neighbours_ang": "3 Hf at 2.211, 3 Hf at 2.256", "segregation_on_the_coarser_mesh_eV": 0.006}}, {"height_ang": -3.82, "segregation_energy_eV": {"r2SCAN": 1.352}, "r2SCAN": {"neighbours_ang": "3 Hf at 2.025, 1 Hf at 2.387, 1 Hf at 2.423, 3 Hf at 3.697", "segregation_on_the_coarser_mesh_eV": 1.347}}, {"height_ang": 12.67, "role": "the reference", "stands_at_eV": 0.0, "r2SCAN": {"neighbours_ang": "6 Hf at 2.223"}}], "relaxation_volume_at_the_reference_from_the_cell's_pressure_r2SCAN_ang3": 3.6, "clean_fault_r2SCAN": {"energy_mJ_per_m2": 346, "expansion_along_the_normal_ang": 0.1, "volume_for_each_site_ang3": 22.45}, "perfect_crystal_r2SCAN": {"space_group": "P6_3/mmc (194)", "unstrained_cell_to_which_the_indices_refer": {"a_ang": 3.198, "b_ang": 3.198, "c_ang": 5.047, "alpha": 90.0, "beta": 90.0, "gamma": 120.0}, "bulk_modulus_at_fixed_shape_and_sites_GPa": 110}, "structures_r2SCAN": {"about": "The atoms are those nearest the guest, in Å from it, with z along the fault's normal.", "cell_ang": [[9.596, -5.54, 0.0], [0.0, 11.08, 0.0], [-1.599, -0.923, 25.337]], "at_a_height_of_-2.57_ang": ["N 0.000 0.000 0.000", "Hf 1.577 0.911 -1.254", "Hf 0.001 -1.821 -1.254", "Hf -1.577 0.911 -1.254", "Hf -1.596 -0.921 1.302", "Hf -0.001 1.842 1.303", "Hf 1.595 -0.922 1.303", "Hf 0.001 0.000 3.931", "Hf -3.221 -1.859 -1.290", "Hf 3.223 -1.859 -1.291", "Hf 0.001 3.720 -1.291", "Hf 3.240 1.871 1.303", "Hf -0.002 -3.744 1.302", "Hf -3.243 1.870 1.302", "Hf -0.001 1.854 -3.791", "Hf 1.605 -0.928 -3.791", "Hf -1.607 -0.928 -3.791", "Hf 1.598 2.763 3.844", "Hf 3.192 0.002 3.844", "Hf -1.594 -2.765 3.844", "Hf 1.593 -2.766 3.844", "Hf -3.192 0.002 3.844", "Hf -1.599 2.763 3.844", "Hf -1.595 4.607 1.283", "Hf 3.192 -3.685 1.283", "Hf -3.194 -3.685 1.283", "Hf -4.788 -0.924 1.283", "Hf 1.605 -4.613 -1.273", "Hf -3.192 3.696 -1.273", "Hf 3.194 3.696 -1.273"], "at_the_reference": ["N 0.000 0.000 0.000", "Hf -1.580 -0.912 1.271", "Hf 1.580 0.912 -1.271", "Hf -0.001 1.823 1.271", "Hf 1.579 -0.913 1.271", "Hf 0.001 -1.823 -1.271", "Hf -1.579 0.913 -1.271", "Hf 3.211 1.854 1.283", "Hf -3.211 -1.854 -1.283", "Hf 0.000 -3.709 1.283", "Hf 3.212 -1.854 -1.283", "Hf -3.212 1.854 1.283", "Hf 0.000 3.709 -1.283", "Hf 0.001 -1.857 3.788", "Hf 1.608 -0.929 -3.788", "Hf -1.608 0.929 3.788", "Hf -0.001 1.857 -3.788", "Hf 1.610 0.929 3.789", "Hf -1.610 -0.929 -3.789", "Hf -1.601 4.615 1.266", "Hf 1.601 -4.615 -1.266", "Hf 3.196 -3.694 1.266", "Hf -3.196 3.694 -1.266", "Hf 3.198 3.693 -1.266", "Hf 4.798 0.923 -1.266", "Hf -3.198 -3.693 1.266", "Hf -4.798 -0.923 1.266", "Hf 3.205 1.851 -3.786", "Hf -3.205 -1.851 3.786", "Hf -0.001 -3.702 -3.786"]}, "run_times": ["r²SCAN relaxation of the perfect crystal, in the DFT code (2 atoms): 20 s on 8 vCPUs (AMD EPYC).", "r²SCAN relaxation of a fault, with single points of it and of the perfect crystal, in the DFT code (10 atoms): 717 s on 16 vCPUs (Intel Xeon).", "a search of a guest's sites and forms on the learned potential PET-MAD (120 atoms): 28 s on 16 vCPUs (Intel Xeon).", "r²SCAN runs of the wide cell without a guest, in the DFT code, 2 runs (120 atoms): 446 to 1,050 s each on 16 vCPUs (AMD EPYC, Intel Xeon).", "r²SCAN relaxation and single point of a guest at one site, in the DFT code, 2 runs (121 atoms): 88 to 89 s each on one H100.", "r²SCAN relaxation and single point of a guest at one site, in the DFT code, 2 runs (121 atoms): 4,002 to 10,373 s each on 16 vCPUs (AMD EPYC, Intel Xeon).", "PBEsol search for the perfect crystal's volume, in the DFT code (2 atoms): 12 s on 8 vCPUs (Intel Xeon).", "PBEsol single points on r²SCAN's structures, in the DFT code (121 atoms): 3,100 s on 16 vCPUs (Intel Xeon).", "PBEsol single points on r²SCAN's structures, in the DFT code (121 atoms): 44 s on one H100.", "RPBE search for the perfect crystal's volume, in the DFT code (2 atoms): 15 s on 8 vCPUs (Intel Xeon).", "RPBE single points on r²SCAN's structures, in the DFT code (121 atoms): 1,657 s on 16 vCPUs (Intel Xeon).", "RPBE single points on r²SCAN's structures, in the DFT code (121 atoms): 48 s on one H100."]}